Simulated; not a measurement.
{"series": "Defects on a site of Ga in In0.5Ga0.5As ordered in (001) planes, at the charge +1", "what_changes": "the guest", "about": "These values are gathered from the members' own records, and the series may have further members that aren't given here. A pair of members is compared in the methods that have both. The methods disagree on it if two put it in opposite orders, each by more than any stated margin, and it's otherwise too close to tell if one is within that margin. Signs are counted likewise. A percentage is null where the mean size is within the margin. Agreement between methods doesn't show that they're right.", "quantities": [{"quantity": "the relaxation volume with the Fermi level tied to the conduction band's edge, in Å³", "methods_and_checks": ["Plane-wave PAW DFT, from supercells' stresses, with each method on its own lattice. Against measurements, and as a share of their mean size, HSE06 missed the volumes of 12 dopants in Si, Ge, GaAs and diamond by 20% on average, the pressure shifts of 16 levels in Si, Ge, GaAs and InP by 19%, and the traceless dipoles of 6 defects in Si and diamond by 26%, with every clear sign right. Most of those levels' shifts are largely the band's own. No other host was checked, and so no oxide or nitride."], "members": [{"member": "As on a site of Ga", "HSE06": 26.1, "DD-r²SCAN": 25.9, "r²SCAN": 25.7}, {"member": "Hf on a site of Ga", "HSE06": 29.7, "DD-r²SCAN": 29.1, "r²SCAN": 28.5}, {"member": "Ir on a site of Ga", "HSE06": 14.0, "DD-r²SCAN": 13.9, "r²SCAN": 13.6}, {"member": "Mo on a site of Ga", "HSE06": 20.8, "DD-r²SCAN": 20.9, "r²SCAN": 20.3}, {"member": "Nb on a site of Ga", "HSE06": 24.6, "DD-r²SCAN": 24.6, "r²SCAN": 24.2}, {"member": "Os on a site of Ga", "HSE06": 14.2, "DD-r²SCAN": 14.2, "r²SCAN": 13.8}, {"member": "Pd on a site of Ga", "HSE06": 14.4, "DD-r²SCAN": 14.3, "r²SCAN": 14.0}, {"member": "Pt on a site of Ga", "HSE06": 14.5, "DD-r²SCAN": 14.4, "r²SCAN": 14.1}, {"member": "Re on a site of Ga", "HSE06": 16.9, "DD-r²SCAN": 16.8, "r²SCAN": 16.4}, {"member": "Rh on a site of Ga", "HSE06": 13.0, "DD-r²SCAN": 13.0, "r²SCAN": 12.6}, {"member": "Ru on a site of Ga", "HSE06": 12.9, "DD-r²SCAN": 13.0, "r²SCAN": 12.6}, {"member": "Sb on a site of Ga", "HSE06": 36.5, "DD-r²SCAN": 36.2, "r²SCAN": 36.1}, {"member": "Si on a site of Ga", "HSE06": 14.0, "DD-r²SCAN": 13.9, "r²SCAN": 13.6}, {"member": "Ta on a site of Ga", "HSE06": 24.5, "DD-r²SCAN": 24.1, "r²SCAN": 23.6}, {"member": "Tc on a site of Ga", "HSE06": 15.9, "DD-r²SCAN": 15.9, "r²SCAN": 15.5}, {"member": "Ti on a site of Ga", "HSE06": 20.9, "DD-r²SCAN": 20.9, "r²SCAN": 20.5}, {"member": "W on a site of Ga", "HSE06": 21.0, "DD-r²SCAN": 20.8, "r²SCAN": 20.3}, {"member": "Zr on a site of Ga", "HSE06": 30.6, "DD-r²SCAN": 30.5, "r²SCAN": 30.1}], "agreement": {"margin": 0.7, "all methods": {"on_each_member's_sign": {"agree": 18, "disagree": 0}, "on_each_pair's_order": {"agree": 138, "disagree": 0, "too_close_to_tell": 15}}, "DD-r²SCAN against HSE06": {"on_each_member's_sign": {"agree": 18, "disagree": 0}, "on_each_pair's_order": {"agree": 138, "disagree": 0, "too_close_to_tell": 15}, "mean_difference": -0.117, "mean_absolute_difference_as_percent_of_the_mean_size": 0.7, "mean_absolute_difference_in_changes_between_members_as_percent_of_their_mean_size": 2.3}, "r²SCAN against HSE06": {"on_each_member's_sign": {"agree": 18, "disagree": 0}, "on_each_pair's_order": {"agree": 138, "disagree": 0, "too_close_to_tell": 15}, "mean_difference": -0.5, "mean_absolute_difference_as_percent_of_the_mean_size": 2.5, "mean_absolute_difference_in_changes_between_members_as_percent_of_their_mean_size": 2.4}}}]}